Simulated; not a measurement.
{"formula": "RhBi3", "space_group": "Im-3", "property": "plasma frequency and Fermi velocity", "method": {"name": "r²SCAN+rVV10", "program": "The DFT code and BoltzTraP2 26.3.1", "known_error": "In our tests on 28 metals, its plasma frequencies missed the measured ones by 13% in the median and were mostly too high, most of all in the magnets Fe and FeSn, at 1.7 and 2.6 times the measured."}, "notes": ["BoltzTraP2 interpolated the bands from 518 irreducible k-points. The sums over the Fermi surface are at 300 K, without spin–orbit coupling. The plasma frequency is Drude's, unscreened. All electrons are taken to have one mean free path λ, which isn't calculated. Correlations that make electrons heavier are left out."], "caution": "Some of these results are doubtful; see the notes after them.", "values": {"plasma_frequency_eV": 1.13, "rms_fermi_velocity_1e5_m_per_s": 4.75, "resistivity_times_mean_free_path_1e-16_ohm_m2": 204}, "structure": {"cell": {"a": 9.655}, "sites": [["Rh", "8c", 0.25, 0.25, 0.25], ["Bi", "24g", 0, 0.1574, 0.3359]], "relaxed_in": "r²SCAN+rVV10", "starting_structure": "a guess, made by putting other elements into another crystal's structure, and relaxing or resizing it with learned potentials"}, "ground_state": {"method": "r²SCAN+rVV10", "program": "dft", "energy_above_hull_meV_per_atom": 1, "magnetic_order": "none"}, "notes_on_the_results": {"notes": ["On their own k-mesh, these sums have 0.061 states per eV and atom at the Fermi level.", "In this method it has few carriers, whose number rests on a slight overlap of the bands, so these figures are only rough.", "The remaining notes are on the crystal's structure and ground state.", "An estimate puts this formula's other structure higher. It rests on a stored DFT result in the DFT code's r²SCAN+D4, shifted by a fit to the scale of the DFT code's r²SCAN+rVV10. Only the shift depends on a structure that a learned potential relaxed.", "Spin–orbit coupling takes the ground state's density of states at the Fermi level from 0.06 to 0.09 per eV per atom."]}, "run_times": {"this_property": ["r²SCAN+rVV10 single point with band energies, 9 runs (16 atoms, 5×5×5 k-mesh): from 13 s (bands at 18 k-points) to 88 s (bands at 518 k-points) on 16 vCPUs (Intel Xeon), summing to 7.6 min.", "BoltzTraP2, band interpolation and Boltzmann transport, 5 runs (16 atoms, 6 bands): from 3 s (18 irreducible k-points) to 6 s (518 irreducible k-points) on 4 vCPUs (Intel Xeon), summing to 19 s.", "Together these used 2.1 vCPU-hours."]}}